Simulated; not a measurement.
{"formula": "V6Mo", "space_group": "C2/m", "property": "orbital make-up of the electronic states", "method": {"name": "r²SCAN, with Löwdin's projections of the states", "program": "our DFT code", "known_error": "In our tests on 61 crystals, our DFT code and VASP agreed within 0.05 eV on a centre and 1 point on a share nine times in ten, but another choice of orbitals often changes a share by 10 to 60% of itself, and typically moves a centre by 0.1 eV, or by 0.3 for an early metal's d and 0.7 for a metal's p."}, "notes": ["Our DFT code projects the states on free atoms' orbitals, made orthogonal by Löwdin's method, and our own script averages over energy, so counts and shares are approximate.", "A shell's centre is the mean energy of the middle 80% of its filled states, over all its element's atoms, and its marks are the means around their 10% and 90% points. Its count includes its share of the bonds, so a formally empty shell has one too.", "Energies are from the Fermi level, and states are counted down to −17 eV. A shell may have gaps between its marks, so its centre is a mean and needn't be a level. Weight in a distant band can pull a mark far out, and the centre too.", "Densities of states are of both spins, and are converged to about 5%, except beside narrow peaks and in dips. Those at the Fermi level are averaged over about 0.1 eV, so beside a steep edge they take in its tail.", "The rest of the states lies in shells that aren't named, such as most elements' outer s, or in no orbital, as between the atoms. Most metals' empty p shells aren't projected on, so their neighbours' counts and shares take in part of that weight.", "The remaining notes are on the crystal's structure and ground state.", "r²SCAN can give a metal moments that are too large, or that the real one lacks, and can choose the wrong order."], "caution": "The crystal's structure or ground state is in some doubt; see the notes after the results.", "structure": {"cell": {"a": 9.125, "b": 4.202, "c": 5.02, "beta": 96.53}, "sites": [["V", "4i", 0.1441, 0, 0.58], ["V", "4i", 0.2799, 0, 0.1455], ["V", "4i", 0.4297, 0, 0.7122], ["Mo", "2a", 0, 0, 0]], "relaxed_in": "r²SCAN", "starting_structure": "a guess, made by putting other elements into another crystal's structure, and relaxing or resizing it with learned potentials"}, "values": {"filled_shells": {"V 3d": {"electrons_per_atom": 4.0, "centre_eV": -1.45, "lower_mark_eV": -3.1, "upper_mark_eV": -0.3}, "Mo 4d": {"electrons_per_atom": 5.5, "centre_eV": -2.23, "lower_mark_eV": -3.6, "upper_mark_eV": -0.7}}, "states_at_the_fermi_level_per_eV_per_atom": 1.23, "mean_states_per_eV_per_atom_in_ranges_from_the_fermi_level": {"−1.5 to 0 eV": 1.58, "−0.3 to 0 eV": 1.4, "0 to 0.3 eV": 1.17, "0 to 1.5 eV": 0.74}, "shares_at_the_fermi_level_percent": {"V 3d": 82, "Mo 4d": 5, "the rest": 13}, "states_at_the_fermi_level_per_eV_per_atom_of_its_element": {"V 3d": 1.18, "Mo 4d": 0.42}}, "ground_state": {"method": "r²SCAN", "program": "our DFT code", "energy_above_hull_meV_per_atom": 7, "magnetic_order": "antiferromagnetic", "kind_of_order_is_decided_in_this_method": false}, "notes_on_the_results": {"notes": ["Within 1.5 eV of the Fermi level the density of states, per eV and atom and averaged over about 0.1 eV, is highest (1.70) at −1.00 eV. It stays above half of that from −1.88 to +0.38 eV, which reaches beyond those 1.5 eV. Within 1.5 eV of the Fermi level it is lowest (0.49) at +0.80 eV.", "The remaining notes are on the crystal's structure and ground state.", "The magnetic order is undecided, since the lowest states are too close to rank with confidence."]}, "run_times": {"this_property": ["Our DFT code, r²SCAN single point with density of states (14 atoms, 9×9×9 k-mesh, 17×17×17 k-mesh for the density of states, spin-polarised): 4.3 min on 16 vCPUs (AMD EPYC)."]}}